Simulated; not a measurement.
{"property": "nucleation of a metal on a surface: a small cluster, flat against heaped", "metal": "Mn", "atoms": 6, "substrate": "monolayer MoTe₂", "series": ["Mn clusters on monolayer MoTe₂, by the number of atoms", "Clusters of 6 atoms on monolayer MoTe₂, by the metal", "Clusters of 6 Mn atoms, by the substrate"], "slab": "It's one free-standing layer. Its cell has 48 atoms.", "method": "Plane-wave PAW DFT, with a dipole correction, a 2×2 k-mesh and 0.03 eV of Gaussian smearing, from which the energies are extrapolated to none. r²SCAN+rVV10 (cutoff 510 eV) chose the structures. PBEsol (420 eV) and rev-vdW-DF2 (420 eV) relaxed those again wherever they give a value, with no wider search. Each of these has its own lattice constant. HSE06+D3(BJ) (420 eV) gives single points on r²SCAN+rVV10's structures. In the DFT code each final energy had a search for lower electronic states with collinear spins, which doesn't try every magnetic order. There is no spin–orbit, zero-point or thermal term, and no vibrations were calculated. The free atom is in each method's lowest state, which needn't be the real atom's.", "search": "The learned potentials PET-MAD-S v1.6.0 and PET-OMat-S v1.0.0 (with D3) and a third one relaxed 578 random, grown and altered starts, some of them as deep as the lone adatom, and any that split or came within 4.3 Å of its periodic image was dropped. r²SCAN+rVV10 at 450 eV on a 1×1 k-mesh shifted off Γ began to relax 25 of their low structures, and went on with 10, of which 4 had the full settings. A potential also chose some of the relaxations' steps, but every structure here ends on DFT's own forces (at most 0.06 eV/Å, or 0.08 in the other relaxed methods).", "definitions": "A cluster is heaped if an atom sits on top of others, or stands over 1.2 Å above one and clearly further from the slab, so an upright one counts. Any other is called flat, and can be tilted, puckered or even three-dimensional. Either may be a saddle. One under which a bond of the slab has parted counts apart, as reacted. Reactions, alloying and defects weren't searched for. But for their difference, the energies are of the lower of flat and heaped, and a positive binding is a gain.", "known_errors": "This method missed our own marks against measurements. In r²SCAN+rVV10, dimers' binding on metals had a median error of 47% (0.09 eV; always guessing the measured median gives 34%), too strong in 6 of 14, with the right sign in 10 of 11 changes over 0.1 eV. Lone atoms' binding, nearly all on metals, had a median error of 26% (0.53 eV; always guessing the measured median gives 15%), too strong in 21 of 26, with the right sign in 48 of 62 changes over 0.1 eV. Whether the flat cluster of six is the lower gave the observed wetting in 50 of 59 pairs, and wrongly said 'wets' in 9 and 'does not wet' in 0, while guessing that metals alone are wetted gets 50. No nitride, silica or passivated face was among these. A search of twice the effort from another seed, on 25 random pairs of this sort, ended over 0.1 eV lower for 8 of 129 structures and as much higher for 1 (by at most 1.2 eV, or 11% of that one's binding against free atoms). It found 6 forms that the first hadn't, and missed 3. With a denser mesh (and a metal one layer thicker) or a wider sheet, the binding per atom of 12 clusters of four against free atoms moved by at most 0.09 eV (2%). Heaped less flat moved by at most 0.11 eV (10% of its mean size), but for one case whose new search missed the lowest heap, by 2.0 eV.", "doubts": ["Some of these results are doubtful; see the notes after them."], "energies_eV": {"heaped less flat, for the whole cluster (positive if flat is lower)": {"r²SCAN+rVV10": -0.3, "PBEsol": -1.46, "rev-vdW-DF2": -0.74, "HSE06+D3(BJ)": 0.59}, "binding per atom, against lone adatoms": {"r²SCAN+rVV10": -0.69, "PBEsol": -1.03, "rev-vdW-DF2": -0.98, "HSE06+D3(BJ)": -0.24}, "binding of the last atom, against a lone adatom": {"r²SCAN+rVV10": -0.32, "PBEsol": -0.78, "rev-vdW-DF2": -0.92}, "binding per atom, against free atoms": {"r²SCAN+rVV10": 1.74, "PBEsol": 2.35, "rev-vdW-DF2": 1.86, "HSE06+D3(BJ)": 1.55}, "binding against two clusters, of 4 and 2 atoms": {"r²SCAN+rVV10": 0.67, "HSE06+D3(BJ)": 0.87}, "binding against two clusters, of 3 and 3 atoms": {"r²SCAN+rVV10": 1.89, "PBEsol": 0.13, "rev-vdW-DF2": 0.28}}, "agreement_on_the_sign": {"heaped less flat, for the whole cluster (positive if flat is lower)": "the methods disagree", "binding per atom, against lone adatoms": "all 4 methods agree"}, "changes_of_form": ["The methods' values for the heaped cluster are of unlike magnetic states, whose atoms' moments sum to 1.8 μB in r²SCAN+rVV10, 3.8 μB in PBEsol, 3.3 μB in rev-vdW-DF2 and 7.8 μB in HSE06+D3(BJ)."], "reacted_over_the_lowest_intact_in_r²SCAN+rVV10_eV": -6.13, "structures_in_r²SCAN+rVV10": {"surface_cell_ang": [[14.16, 0.0], [7.08, 12.26]], "flat": {"shape": "planar", "raised_atoms": 0, "distances_between_neighbours_ang": [2.65, 2.68, 2.69, 2.72, 2.72, 2.73, 2.8, 2.8, 2.9], "each_atom's_nearest_in_the_slab_ang": ["Te 3.01, Te 3.05", "Te 2.82, Te 2.98", "Te 2.88, Te 2.92, Te 3.00", "Te 2.94, Te 3.20", "Te 2.86", "Te 2.77, Te 2.77, Te 2.79"], "heights_over_the_clean_slab's_highest_atom_but_H_ang": [2.36, 2.15, 2.07, 2.38, 2.4, 1.76], "largest_move_of_a_slab_atom_but_H_ang": 0.32, "bader_charge_e": 1.78, "atoms'_Hirshfeld_moments_muB": [4.5, -4.7, -4.4, -4.5, 4.8, 4.2], "moment_of_the_cell_muB": -2.0, "highest_filled_and_lowest_empty_level_on_the_mesh_from_the_vacuum_eV": [-3.87, -3.62], "binding_within_the_cluster_lifted_off_and_frozen_eV": 6.08, "binding_of_that_frozen_cluster_to_the_slab_eV": 4.04, "distance_to_its_periodic_image_ang": 7.7, "atoms_from_its_middle_ang": ["Mn 1.41 -0.01 0.18", "Mn 0.12 -2.48 -0.04", "Mn 2.47 2.47 -0.12", "Mn -1.27 -0.06 0.19", "Mn -0.16 2.43 0.21", "Mn -2.57 -2.34 -0.43"], "nearest_slab_atoms_ang": ["Te -4.52 -1.40 -2.15", "Te -2.70 -4.53 -2.13", "Te -0.88 -1.36 -2.42", "Te 0.80 1.59 -2.35", "Te 4.41 1.66 -2.08", "Te 0.83 -4.56 -2.05", "Te 2.57 4.66 -2.16", "Te 2.59 -1.41 -2.21", "Te -2.75 1.66 -2.05", "Te -0.95 4.65 -2.18"]}, "heaped": {"shape": "three-dimensional", "raised_atoms": 1, "distances_between_neighbours_ang": [2.53, 2.55, 2.6, 2.6, 2.61, 2.63, 2.65, 2.68, 2.8, 2.98, 3.03, 3.05], "each_atom's_nearest_in_the_slab_ang": ["Te 4.04", "Te 2.71, Te 2.78, Te 2.87", "Te 2.73, Te 2.90, Te 3.10", "Te 2.62, Te 2.73, Te 2.73", "Te 3.04, Te 3.05", "Te 3.04, Te 3.07"], "heights_over_the_clean_slab's_highest_atom_but_H_ang": [3.65, 1.71, 1.91, 1.53, 2.47, 2.57], "largest_move_of_a_slab_atom_but_H_ang": 0.36, "bader_charge_e": 1.64, "atoms'_Hirshfeld_moments_muB": [-4.4, 4.1, 4.2, 3.6, -4.8, -4.5], "moment_of_the_cell_muB": -4.0, "highest_filled_and_lowest_empty_level_on_the_mesh_from_the_vacuum_eV": [-3.85, -3.5], "binding_within_the_cluster_lifted_off_and_frozen_eV": 7.31, "binding_of_that_frozen_cluster_to_the_slab_eV": 3.11, "distance_to_its_periodic_image_ang": 9.4, "atoms_from_its_middle_ang": ["Mn 0.17 -0.07 1.34", "Mn 1.93 -0.49 -0.59", "Mn 0.54 1.93 -0.40", "Mn -1.11 -0.57 -0.78", "Mn -1.97 1.64 0.17", "Mn 0.43 -2.43 0.26"], "nearest_slab_atoms_ang": ["Te 0.42 0.41 -2.66", "Te -1.37 -2.90 -2.18", "Te -3.15 0.37 -2.33", "Te 3.96 0.33 -2.31", "Te 2.15 -2.85 -2.21", "Te 2.19 3.39 -2.28", "Te -1.44 3.45 -2.23", "Mo -1.42 -0.94 -4.09"]}, "reacted": {"shape": "three-dimensional", "distances_between_neighbours_ang": [2.81, 2.84, 2.84, 2.86, 2.86, 2.88, 2.88, 3.19, 3.19], "each_atom's_nearest_in_the_slab_ang": ["Te 2.66, Te 2.68, Mo 2.74, Te 2.76, Mo 2.80, Mo 2.96", "Mo 2.44, Mo 2.55, Te 2.56, Te 2.73, Te 2.77", "Mo 2.39, Te 2.57, Te 2.57, Te 2.59", "Te 2.66, Te 2.68, Mo 2.74, Te 2.76, Mo 2.80, Mo 2.96", "Te 2.58, Te 2.61, Te 2.61, Mo 2.64, Mo 2.64, Te 2.66", "Mo 2.44, Mo 2.55, Te 2.56, Te 2.73, Te 2.78"], "heights_over_the_clean_slab's_highest_atom_but_H_ang": [-3.4, -2.86, -3.86, -3.4, -2.93, -2.87], "slab_bonds_parted": {"Mo–Te": 9}, "largest_move_of_a_slab_atom_but_H_ang": 1.7, "bader_charge_e": 3.1, "atoms'_Hirshfeld_moments_muB": [3.6, -2.9, 3.2, 3.6, -3.2, -2.9], "moment_of_the_cell_muB": 2.0, "highest_filled_and_lowest_empty_level_on_the_mesh_from_the_vacuum_eV": [-4.66, -4.51], "distance_to_its_periodic_image_ang": 8.5, "atoms_from_its_middle_ang": ["Mn -1.47 -0.77 -0.18", "Mn 0.05 -3.11 0.36", "Mn 1.68 -0.97 -0.64", "Mn -0.07 1.66 -0.18", "Mn -2.90 1.68 0.29", "Mn 2.72 1.51 0.35"], "nearest_slab_atoms_ang": ["Mo 0.69 -0.40 1.46", "Mo -2.06 -3.08 1.57", "Mo 1.64 3.33 1.57", "Mo 2.27 -2.96 1.61", "Mo 3.69 -0.49 1.61", "Te 1.91 1.17 -2.05", "Te -0.06 -2.24 -2.05", "Te -1.91 1.10 -2.01", "Te 3.91 -2.26 -0.44", "Te -5.33 0.91 -0.31", "Te -3.45 4.16 -0.31", "Mo -3.70 -0.53 1.50", "Mo -1.38 3.47 1.50", "Te -1.55 0.90 2.45", "Te -3.66 -2.29 -0.51", "Te 0.16 4.31 -0.51", "Te 5.33 0.92 -0.20", "Te 1.87 -5.07 -0.20", "Te -1.72 -5.15 -0.24", "Te 3.60 4.07 -0.25", "Te 0.08 -2.26 3.21", "Te 2.00 1.06 3.21", "Mo -5.40 3.12 1.44"]}}, "states_in_HSE06+D3(BJ)": {"flat": {"moment_of_the_cell_muB": -2.0, "highest_filled_and_lowest_empty_level_on_the_mesh_from_the_vacuum_eV": [-3.82, -3.38]}, "heaped": {"moment_of_the_cell_muB": -6.0, "highest_filled_and_lowest_empty_level_on_the_mesh_from_the_vacuum_eV": [-3.86, -3.36]}, "clean slab": {"band_edges_from_the_vacuum_on_a_3x3_mesh_through_Gamma_eV": [-5.21, -3.7]}, "D3's_part_of_heaped_less_flat_which_can_jump_with_coordination_eV": 0.27}, "lone_adatom": {"binding_against_the_free_atom_eV": {"r²SCAN+rVV10": 2.42, "PBEsol": 3.38, "rev-vdW-DF2": 2.84, "HSE06+D3(BJ)": 1.79}, "in_r²SCAN+rVV10": {"each_atom's_nearest_in_the_slab_ang": ["Mo 2.40, Mo 2.40, Mo 2.40, Te 2.70, Te 2.70, Te 2.70"], "heights_over_the_clean_slab's_highest_atom_but_H_ang": [-1.79], "largest_move_of_a_slab_atom_but_H_ang": 0.35, "bader_charge_e": 0.43, "atoms'_Hirshfeld_moments_muB": [2.6], "moment_of_the_cell_muB": 3.0, "highest_filled_and_lowest_empty_level_on_the_mesh_from_the_vacuum_eV": [-4.53, -3.94]}}, "free_atom's_unpaired_electrons": {"r²SCAN+rVV10": 5.0, "PBEsol": 5.0, "rev-vdW-DF2": 5.0, "HSE06+D3(BJ)": 5.0}, "clean_slab_in_r²SCAN+rVV10": {"band_edges_from_the_vacuum_on_a_3x3_mesh_through_Gamma_eV": [-5.07, -3.9]}, "other_runs": "Those of the lone adatom, the clean slab and the other references are in this pair's record of two atoms, and each smaller cluster's in its own.", "notes_on_the_results": {"doubts": ["The lone adatom lies 1.8 Å below the slab's highest atom but H, and so in the surface or a hollow of it.", "In r²SCAN+rVV10 the lone adatom has sunk into the surface, while 6 of the 6 atoms of the cluster that the energies use lie over 1.5 Å higher. So its bindings against lone adatoms include the cost of bringing those up, and don't say how atoms bind when they meet on top of the surface.", "With 2, 3, 4, 5 and 6 Mn a reacted structure lies lower in r²SCAN+rVV10, so the intact ones that the energies use are only metastable.", "The program questioned the state or energy of the flat cluster of 5 in rev-vdW-DF2 (unconfirmed_state), the heaped cluster of 5 in rev-vdW-DF2 (unconfirmed_state) and the heaped cluster in HSE06+D3(BJ) (dispersion_reference_change)."]}, "run_times": ["relaxations with a learned potential, and not DFT, 5 runs (54 atoms): 1 to 13 s each on one shared H100.", "search for a cluster's structures on the learned potential PET-MAD-S v1.6.0 (54 atoms): 514 s on 8 vCPUs (AMD EPYC).", "search for a cluster's structures on the learned potential PET-OMat-S v1.0.0 (54 atoms): 179 s on 8 vCPUs (Intel Xeon).", "r²SCAN+rVV10 points of a first look at a cluster, in the DFT code, 11 runs (54 atoms): 15 to 19 s each on one H100.", "r²SCAN+rVV10 points of a first look at a cluster (first steps chosen on PET-MAD-S v1.6.0, corrected to them), in the DFT code, 9 runs (54 atoms): 25 to 40 s each on one H100.", "r²SCAN+rVV10 points of a first look at a cluster (first steps chosen on PET-OMat-S v1.0.0, corrected to them), in the DFT code, 5 runs (54 atoms): 21 to 26 s each on one H100.", "r²SCAN+rVV10 points that relax a cluster (first steps chosen on PET-OMat-S v1.0.0, corrected to them), in the DFT code, 4 runs (54 atoms): 15 to 48 s each on one H100.", "r²SCAN+rVV10 points that relax a cluster, in the DFT code, 5 runs (54 atoms): 12 to 37 s each on one H100.", "r²SCAN+rVV10 points that relax a cluster, with the search for lower states, in the DFT code, 2 runs (54 atoms): 141 to 171 s each on one H100.", "r²SCAN+rVV10 points that relax a cluster, with the search for lower states (first steps chosen on PET-OMat-S v1.0.0, corrected to them), in the DFT code, 2 runs (54 atoms): 45 to 143 s each on one H100.", "search for a cluster's structures at the lone adatom's depth, on the learned potential PET-MAD-S v1.6.0, 2 runs (54 atoms): 118 to 154 s each on 16 vCPUs (AMD EPYC, Intel Xeon).", "search for a cluster's structures at the lone adatom's depth, on the learned potential PET-OMat-S v1.0.0, 2 runs (54 atoms): 75 to 91 s each on 16 vCPUs (Intel Xeon).", "r²SCAN+rVV10 points that relax a cluster (first steps chosen on PET-MAD-S v1.6.0, corrected to them), in the DFT code (54 atoms): 47 s on one H100.", "PBEsol points that relax a cluster, with the search for lower states, in the DFT code (54 atoms): 52 s on one H100.", "rev-vdW-DF2 points that relax a cluster, with the search for lower states, in the DFT code, 2 runs (54 atoms): 41 to 66 s each on one H100.", "HSE06+D3(BJ) single point of a cluster on its slab, with the search for lower states, in the DFT code, 2 runs (54 atoms): 138 to 172 s each on one H100.", "r²SCAN+rVV10 single points of a cluster lifted off its slab, with the search for lower states, in the DFT code, 2 runs (6 atoms): 19 to 25 s each on one H100.", "PBEsol points that relax a cluster, with the search for lower states (first steps chosen on PET-OMat-S v1.0.0, corrected to them), in the DFT code (54 atoms): 76 s on one H100.", "rev-vdW-DF2 points that relax a cluster, with the search for lower states (first steps chosen on PET-OMat-S v1.0.0, corrected to them), in the DFT code (54 atoms): 77 s on one H100."]}